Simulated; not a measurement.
{"series": "Selective deposition: Si(OH)(OtBu)₃ [tris(tert-butoxy)(hydroxy)silane] on a layer of aniline on each surface", "what_changes": "the surface", "about": "These values are gathered from the members' own records, and the series may have further members that aren't given here. A pair of members is compared in the methods that have both. The methods disagree on it if two put it in opposite orders, each by more than any stated margin, and it's otherwise too close to tell if one is within that margin. Signs are counted likewise. A percentage is null where the mean size is within the margin. Agreement between methods doesn't show that they're right.", "quantities": [{"quantity": "the whole precursor's adsorption energy on the full layer, in eV", "methods_and_checks": ["Plane-wave PAW DFT on slabs in the DFT code. Learned potentials proposed the structures, r²SCAN+rVV10 converged them, and any other method is a single point on those. Energies have no zero-point terms. Each member has the fastest of its searched reactions, by transition-state theory at 250 °C and 10 Pa, so the sort can change along the series. A product can fall back until its by-product leaves, or until a further step uses it up, which is assumed to take a second. An H atom that splits off an arriving molecule on a metal is assumed not to return. The layer is one packing in a small periodic cell, on an ideal slab, and a missing molecule repeats in every cell. A real layer has a range of gaps, and boundaries and dirt, and can spread aside to make room. A co-reactant can also change it, as by hydrolysing a silane's remaining ligands. So these numbers don't say whether a real film grows. No barrier in a layer has been checked against a measurement. Forty cases on layers were searched again, from another seed and with twice the effort. In r²SCAN+rVV10, 76 bound states moved by 0.06 eV on average (5% of the binding), and three were lower by 0.2 to 0.9 eV. 126 reactions' tops moved by 0.15 eV (13% of their mean distance from the gas's level): 12 were lower by 0.2 to 1.3 eV, and 14 higher by 0.2 to 1.0. So the fastest rate at 250 °C moved over a hundredfold on 17 of 75 faces. Both searches share their potentials and their rules for sites, and can miss the same path. These are calculated steps on ideal slabs, and no forecast of whether or where a film grows, even where the methods agree. A rule that we built on such steps called 22 of 50 published cases of selective deposition rightly (44%), where always saying “no selectivity” gets 25."], "members": [{"member": "bare Mo(110)", "r²SCAN+rVV10": -1.01, "rev-vdW-DF2": -0.84, "optB88-vdW": -1.17}, {"member": "bare Ru(0001)", "r²SCAN+rVV10": -1.57, "rev-vdW-DF2": -1.37, "optB88-vdW": -1.72}, {"member": "bare W(110)", "r²SCAN+rVV10": -1.13, "rev-vdW-DF2": -0.95, "optB88-vdW": -1.31}]}, {"quantity": "the energy of the fastest reaction's top on the full layer, from the reactants, in eV"}, {"quantity": "the whole precursor's adsorption energy on the layer with one molecule missing, in eV", "methods_and_checks": ["Plane-wave PAW DFT on slabs in the DFT code. Learned potentials proposed the structures, r²SCAN+rVV10 converged them, and any other method is a single point on those. Energies have no zero-point terms. Each member has the fastest of its searched reactions, by transition-state theory at 250 °C and 10 Pa, so the sort can change along the series. A product can fall back until its by-product leaves, or until a further step uses it up, which is assumed to take a second. An H atom that splits off an arriving molecule on a metal is assumed not to return. The layer is one packing in a small periodic cell, on an ideal slab, and a missing molecule repeats in every cell. A real layer has a range of gaps, and boundaries and dirt, and can spread aside to make room. A co-reactant can also change it, as by hydrolysing a silane's remaining ligands. So these numbers don't say whether a real film grows. No barrier in a layer has been checked against a measurement. Forty cases on layers were searched again, from another seed and with twice the effort. In r²SCAN+rVV10, 76 bound states moved by 0.06 eV on average (5% of the binding), and three were lower by 0.2 to 0.9 eV. 126 reactions' tops moved by 0.15 eV (13% of their mean distance from the gas's level): 12 were lower by 0.2 to 1.3 eV, and 14 higher by 0.2 to 1.0. So the fastest rate at 250 °C moved over a hundredfold on 17 of 75 faces. Both searches share their potentials and their rules for sites, and can miss the same path. These are calculated steps on ideal slabs, and no forecast of whether or where a film grows, even where the methods agree. A rule that we built on such steps called 22 of 50 published cases of selective deposition rightly (44%), where always saying “no selectivity” gets 25."], "members": [{"member": "bare Mo(110)", "r²SCAN+rVV10": -1.45, "rev-vdW-DF2": -1.23, "optB88-vdW": -1.58}, {"member": "bare Ru(0001)", "r²SCAN+rVV10": -1.89, "rev-vdW-DF2": -1.51, "optB88-vdW": -1.83}, {"member": "bare W(110)", "r²SCAN+rVV10": -1.57, "rev-vdW-DF2": -1.34, "optB88-vdW": -1.7}]}, {"quantity": "the energy of the fastest reaction's top on the layer with one molecule missing, from the reactants, in eV"}]}